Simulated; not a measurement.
{"material": "P4/mmm TiAl(110) on F-43m InP(110)", "family": "metals on semiconductors and insulators", "design": {"substrate": "InP", "film": "TiAl", "fit": 1}, "method": "One abrupt interface between two stoichiometric slabs in vacuum, at 0 K, with the film strained to the substrate. Indices are on the axes of each space group's standard setting. Each crystal was relaxed beforehand in r²SCAN+rVV10 in VASP. The learned potential PET-MAD ranked its faces and endings, and with D3 chose the arrangement, and but for magnetic metals and some other magnets set the film's thinning and inner displacements and each slab's far face, which DFT holds as they are. r²SCAN+rVV10 in our DFT code (PAW, 480 eV, dipole correction) relaxed up to 6 Å on each side of the interface, and the same atoms of each slab alone, for up to three pairs of endings. The values are those of the pair with the highest work of separation less the cost of its two cuts, which is the potential's less what the bare slabs gain in DFT. Band edges are those of the unstrained bulk crystals in HSE06, plus any spin–orbit shift from r²SCAN in VASP, lined up by the atoms' potentials in each slab's middle, and followed to the interface along any field there.", "check_against_measurements": {"summary": "The barriers were compared with published measurements on 249 pairs, whatever face was measured and with a pair's two barriers related by its measured gap, and were 0.45 eV off for electrons and 0.53 for holes (root mean square), with the largest misses on wide gaps. Their differences between two substrates under one metal beat predicting none, though for electrons only narrowly without the gaps of over 5 eV, but those between two metals on one substrate didn't: they were 0.44 eV off against 0.38, though 70% of those measured at 0.2 eV or more had the right sign. The works were compared with those of 62 pairs, mostly from liquid drops on ceramics or glass and then raised by 28% (the median by which the solid metals' calculated surface energies exceed their liquids' measured surface tensions), and were 0.76 J/m² too high on average, most of all on nitrides, SiC and diamond, and their differences were worse than predicting none (1.04 against 0.54 J/m²). The dipole is unchecked. Where two metals' barriers were calculated to differ by 0.65 eV or more, the measured difference was typically a third of that, so a ranking of metals is the calculation's, and may not hold in real contacts. The 25 electron barriers that were calculated at 0.6 eV or less, with 1.5 eV or more for holes, were 0.5 eV too low on average. About a fifth of the library was added after this comparison: most of its magnets, ordered alloys and semimetals, every crystal of over 24 atoms, and those with Pr, Nd or a noble gas. Eleven electron barriers with those metals, seven of them Cr's, were then 0.77 eV off, or 0.43 without Cr on BN, which was 2.2 eV too low. Three more were stopped unfinished.", "properties": {"electron barrier": {"bar": "missed, with an error in a change of substrate of 0.63 eV, against a bar of 0.40 and 1.31 for predicting no change", "least_change_taken_as_resolved": "0.65 eV"}, "hole barrier": {"bar": "missed, with an error in a change of substrate of 0.80 eV, against a bar of 0.40 and 1.71 for predicting no change", "least_change_taken_as_resolved": "0.8 eV"}}, "failed": {"a barrier's change between two metals on one substrate": "an error of 0.44 eV, against a bar of 0.40 and 0.38 for predicting no change", "work of separation": "an error in a change of 1.04 J/m², against a bar of 0.45 and 0.54 for predicting no change"}}, "known_limit": "Against measurements of liquid metals on crystals with a gap, this method's works of separation did worse than predicting no change. They are those of ideal, clean faces, and can be many times the measured ones, above all on diamond, SiC and nitrides. Our DFT code often warns that a k-mesh, which is shifted off Γ, lacks the crystal's symmetry. For 107 bulk crystals with that warning, the HSE06 gaps were within 0.1 eV of VASP's. Its effect on the slabs is untested.", "warnings": ["Nothing tests how far the two crystals would react in time, or whether this interface could be grown. Other faces, endings or oxygen contents can give very different values."], "caution": "Some of these results are doubtful; see the notes after them.", "substrate": {"formula": "InP", "space_group": "F-43m", "lattice_lengths_A": [5.886, 5.886, 5.886], "face": "(110)", "cells_in_the_ending": 1, "outer_planes_before_relaxing": "InP, InP at 2.1 Å", "on_the_relaxed_bare_face": "each element's outermost atom lies at a depth of 0.0 Å for P and 0.7 Å for In", "hse06_gap_eV": 1.38, "r2scan_rvv10_gap_without_spin_orbit_coupling_eV": 1.06, "spin_orbit_coupling_included": true, "bare_ionisation_energy_eV": 5.61, "bare_electron_affinity_eV": 4.23}, "film": {"formula": "TiAl", "space_group": "P4/mmm", "lattice_lengths_A": [2.806, 2.806, 4.061], "face": "(110)", "cells_in_the_ending": 1, "outer_planes_before_relaxing": "TiAl, TiAl at 2.0 Å", "on_the_relaxed_bare_face": "each element's outermost atom lies at a depth of 0.0 Å for Al and 0.0 Å for Ti", "note": "The lattice lengths are the unstrained crystal's, and the bare levels the strained film's.", "bare_work_function_eV": 4.18}, "fit": "3 cells of TiAl(110) on 2 of InP(110), with [001] along [1-10], in 49.0 Å² and 80 atoms; the film is strained by +2.5% and −1.1% in the plane and −0.6% along its normal", "values": {"electron_barrier_eV": 0.38, "hole_barrier_eV": 1.0, "work_of_separation_J_per_m2": 1.96, "shortest_distance_across_A": 2.43, "interface_dipole_eV": -0.43}, "standard_errors": {}, "definitions": {"electron_barrier_eV": "The substrate's conduction edge less the Fermi level.", "hole_barrier_eV": "The Fermi level less the substrate's valence edge.", "work_of_separation_J_per_m2": "The energy to part the interface into two relaxed slabs, with the film still strained.", "shortest_distance_across_A": "The shortest distance between an atom of the substrate and one of the film.", "interface_dipole_eV": "How far joining raises the film's levels against the substrate's, from where a common vacuum level puts them."}, "search": ["the learned potential PET-MAD, with D3's dispersion, relaxed 32 placings, and has a work of separation of 2.12 J/m² for this one", "InP ends, before relaxing and in one cell of its face, in InP, InP at 2.1 Å", "TiAl ends, before relaxing and in one cell of its face, in TiAl, TiAl at 2.0 Å", "TiAl's (110) is (100) on the fcc-like axes that are often used for it"], "other_endings": [], "bonding": "shortest distance across 2.43 Å (Al–P, the film's atom first); contacts within 1.17 times their covalent radii and 0.7 Å of both atoms' shortest: Al–P 6.1 per nm² at 2.43–2.51 Å, Ti–P 8.2 per nm² at 2.48–2.57 Å, Ti–In 8.2 per nm² at 2.80–3.23 Å, Al–In 2.0 per nm² at 2.88 Å", "structure": {"cell_A": [[4.162, 0.0, 0.0], [0.0, 11.772, 0.0], [0.0, 0.0, 46.08]], "symbols": "In P In P In P In P In P In P In P In P In P In P In P In P In P In P In P In P In P In P In P In P In P In P Ti Al Ti Al Ti Al Ti Al Ti Al Ti Al Ti Al Ti Al Ti Al Ti Al Ti Al Ti Al Ti Al Ti Al Ti Al Ti Al Ti Al Ti Al", "substrate_atoms": 44, "positions_from_the_learned_potential_A": [[4.16, 11.35, 7.3], [2.08, 4.23, 6.63], [2.08, 2.93, 8.86], [0.0, 1.47, 8.96], [0.0, 11.75, 11.05], [2.08, 4.38, 10.99], [2.08, 2.94, 13.1], [0.0, 1.47, 13.1], [0.0, 0.0, 15.18], [2.08, 4.41, 15.18], [2.08, 2.94, 17.26], [0.0, 1.47, 17.26], [0.0, 0.0, 19.34], [2.08, 4.41, 19.34], [2.08, 2.94, 21.42], [0.0, 1.47, 21.42], [4.16, 0.06, 23.56], [2.08, 4.34, 23.58], [2.07, 2.9, 25.74], [4.15, 1.25, 25.9], [2.08, 11.5, 27.24], [2.06, 4.19, 28.02], [4.16, 5.47, 7.3], [2.08, 10.12, 6.63], [2.08, 8.82, 8.86], [0.0, 7.35, 8.96], [0.0, 5.87, 11.05], [2.08, 10.27, 10.99], [2.08, 8.83, 13.1], [0.0, 7.36, 13.1], [0.0, 5.89, 15.18], [2.08, 10.3, 15.18], [2.08, 8.83, 17.26], [0.0, 7.36, 17.26], [0.0, 5.89, 19.34], [2.08, 10.3, 19.34], [2.08, 8.83, 21.42], [0.0, 7.36, 21.42], [4.16, 5.82, 23.43], [2.07, 10.38, 23.43], [2.07, 9.02, 25.6], [4.15, 7.51, 25.29], [4.15, 6.25, 27.42], [2.06, 8.3, 28.3], [4.14, 2.35, 39.44], [2.06, 4.31, 39.45], [4.15, 0.39, 37.49], [2.07, 2.35, 37.52], [4.15, 2.35, 35.53], [2.07, 0.39, 35.54], [4.15, 0.41, 33.6], [2.07, 2.35, 33.56], [4.15, 2.35, 31.56], [2.06, 0.41, 31.62], [4.15, 0.39, 29.56], [2.06, 2.31, 29.64], [4.14, 6.27, 39.44], [2.06, 8.24, 39.45], [4.15, 4.31, 37.49], [2.07, 6.28, 37.52], [4.15, 6.28, 35.53], [2.07, 4.31, 35.54], [4.15, 4.3, 33.59], [2.07, 6.26, 33.58], [4.15, 6.25, 31.64], [2.06, 4.28, 31.61], [4.14, 4.32, 29.48], [2.07, 6.29, 29.82], [4.14, 10.2, 39.44], [2.06, 0.39, 39.45], [4.15, 8.24, 37.49], [2.07, 10.2, 37.52], [4.15, 10.2, 35.53], [2.07, 8.24, 35.54], [4.15, 8.24, 33.61], [2.07, 10.21, 33.59], [4.15, 10.23, 31.64], [2.06, 8.25, 31.69], [4.15, 8.24, 29.64], [2.07, 10.22, 29.8]], "relaxed_positions_A": [[4.16, 11.35, 7.3], [2.08, 4.23, 6.63], [2.08, 2.93, 8.86], [0.0, 1.47, 8.96], [0.0, 11.75, 11.05], [2.08, 4.38, 10.99], [2.08, 2.94, 13.1], [0.0, 1.47, 13.1], [0.0, 0.0, 15.18], [2.08, 4.41, 15.18], [2.08, 2.94, 17.26], [0.0, 1.47, 17.26], [0.0, 0.0, 19.34], [2.08, 4.41, 19.34], [2.08, 2.94, 21.42], [0.0, 1.47, 21.42], [4.16, 0.06, 23.56], [2.08, 4.35, 23.57], [2.07, 2.9, 25.7], [4.16, 1.26, 25.89], [2.07, 11.49, 27.24], [2.07, 4.12, 28.02], [4.16, 5.47, 7.3], [2.08, 10.12, 6.63], [2.08, 8.82, 8.86], [0.0, 7.35, 8.96], [0.0, 5.87, 11.05], [2.08, 10.27, 10.99], [2.08, 8.83, 13.1], [0.0, 7.36, 13.1], [0.0, 5.89, 15.18], [2.08, 10.3, 15.18], [2.08, 8.83, 17.26], [0.0, 7.36, 17.26], [0.0, 5.89, 19.34], [2.08, 10.3, 19.34], [2.08, 8.83, 21.42], [0.0, 7.36, 21.42], [4.16, 5.83, 23.44], [2.08, 10.38, 23.41], [2.07, 9.04, 25.59], [4.15, 7.52, 25.31], [4.15, 6.24, 27.45], [2.07, 8.29, 28.35], [4.14, 2.35, 39.52], [2.06, 4.31, 39.53], [4.15, 0.39, 37.57], [2.07, 2.35, 37.6], [4.15, 2.35, 35.61], [2.07, 0.39, 35.62], [4.15, 0.41, 33.67], [2.07, 2.35, 33.62], [4.15, 2.37, 31.61], [2.07, 0.42, 31.65], [4.15, 0.43, 29.6], [2.07, 2.35, 29.68], [4.14, 6.27, 39.52], [2.06, 8.24, 39.53], [4.15, 4.31, 37.57], [2.07, 6.27, 37.6], [4.15, 6.27, 35.61], [2.07, 4.31, 35.62], [4.15, 4.28, 33.68], [2.07, 6.26, 33.65], [4.15, 6.24, 31.71], [2.07, 4.28, 31.65], [4.15, 4.33, 29.5], [2.07, 6.29, 29.87], [4.14, 10.19, 39.52], [2.06, 0.39, 39.53], [4.15, 8.24, 37.57], [2.07, 10.2, 37.6], [4.15, 10.2, 35.61], [2.07, 8.24, 35.62], [4.15, 8.24, 33.69], [2.07, 10.22, 33.65], [4.15, 10.22, 31.7], [2.07, 8.24, 31.75], [4.15, 8.22, 29.69], [2.07, 10.22, 29.83]], "largest_force_eV_per_A": 0.015}, "notes_on_the_results": {"warnings": ["The joined cell has rearranged, moving an atom of In in InP by 2.1 Å, and another search could end elsewhere."]}, "run_times": ["structure search with the learned potential PET-MAD and D3 (80 atoms): 159 s on 16 vCPUs (AMD EPYC).", "r²SCAN+rVV10 potentials and edges of a bulk crystal in our DFT code (2 atoms): 13 s on 16 vCPUs (Intel Xeon).", "HSE06 band edges of a bulk crystal in our DFT code (2 atoms): 19 s on 16 vCPUs (Intel Xeon).", "r²SCAN+rVV10 relaxation of a slab in our DFT code, 3 runs (36 to 80 atoms): 39 to 123 s each on 16 vCPUs (AMD EPYC, Intel Xeon).", "r²SCAN+rVV10 single point of a slab in our DFT code, 3 runs (36 to 80 atoms): 35 to 282 s each on 16 vCPUs (Intel Xeon)."]}